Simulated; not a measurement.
{"series": "Paramagnetic Ni on a site of a group-IV crystal, at the charge -1, with S = 1/2", "what_changes": "the host or the site, and with them perhaps the atom that holds the spin", "about": "These values are gathered from the members' own records, and the series may have further members that aren't given here. A pair of members is compared in the methods that have both. The methods disagree on it if two put it in opposite orders, each by more than any stated margin, and it's otherwise too close to tell if one is within that margin. Signs are counted likewise. A percentage is null where the mean size is within the margin. Agreement between methods doesn't show that they're right.", "quantities": [{"quantity": "the isotropic hyperfine coupling of ⁶¹Ni, in MHz", "methods_and_checks": ["These are calculated by DFT in VASP, in HSE06, a dielectric-dependent PBE0, r²SCAN and PBEsol, all at HSE06's static structure, with no spin–orbit coupling. Even in the hybrids, a small isotropic part can be off by tens of per cent or more for that reason, as each record's tests on radicals show. Each cell has one k-point. For the same spin density a coupling goes as 1/S. Against measured couplings, HSE06's median error in size was 7% for nuclei other than transition-metal guests' own, which passed our check, and 39% for those, which missed it: d³ and d⁵ ions were too small, and the d⁷ and d⁸ ions of Co, Ni and Cu too large."], "members": [{"member": "Ni_Si(-1) in SiGe, ordered as zinc blende (the real alloy is random)", "note": "another state is lower; the PAW file's error in its metal's a is large", "HSE06": 25.1, "DD-PBE0": 16.4, "r²SCAN": 13.5, "PBEsol": 7.74}, {"member": "Ni_Si(-1) in silicon", "note": "another state is close; the PAW file's error in its metal's a is large. In PBEsol this coupling differs between the one k-point and a mesh by 13% of the larger.", "HSE06": 24.1, "DD-PBE0": 15.8, "r²SCAN": 14.9, "PBEsol": 6.24}], "agreement": {"margin": 1.0, "all methods": {"on_each_member's_sign": {"agree": 2, "disagree": 0}, "on_each_pair's_order": {"agree": 0, "disagree": 1}}, "DD-PBE0 against HSE06": {"on_each_member's_sign": {"agree": 2, "disagree": 0}, "on_each_pair's_order": {"agree": 0, "disagree": 0, "too_close_to_tell": 1}, "mean_difference": -8.5, "mean_absolute_difference_as_percent_of_the_mean_size": 34.6, "mean_absolute_difference_in_changes_between_members_as_percent_of_their_mean_size": null}, "r²SCAN against HSE06": {"on_each_member's_sign": {"agree": 2, "disagree": 0}, "on_each_pair's_order": {"agree": 0, "disagree": 0, "too_close_to_tell": 1}, "mean_difference": -10.4, "mean_absolute_difference_as_percent_of_the_mean_size": 42.3, "mean_absolute_difference_in_changes_between_members_as_percent_of_their_mean_size": null}, "PBEsol against HSE06": {"on_each_member's_sign": {"agree": 2, "disagree": 0}, "on_each_pair's_order": {"agree": 0, "disagree": 0, "too_close_to_tell": 1}, "mean_difference": -17.6, "mean_absolute_difference_as_percent_of_the_mean_size": 71.6, "mean_absolute_difference_in_changes_between_members_as_percent_of_their_mean_size": null}}}, {"quantity": "the net spin in the space that is nearer to the guest than to any other atom, in electrons", "methods_and_checks": ["These are calculated by DFT in VASP, in HSE06, a dielectric-dependent PBE0, r²SCAN and PBEsol, all at HSE06's static structure, with no spin–orbit coupling. Even in the hybrids, a small isotropic part can be off by tens of per cent or more for that reason, as each record's tests on radicals show. Each cell has one k-point. For the same spin density a coupling goes as 1/S. Against measured couplings, HSE06's median error in size was 7% for nuclei other than transition-metal guests' own, which passed our check, and 39% for those, which missed it: d³ and d⁵ ions were too small, and the d⁷ and d⁸ ions of Co, Ni and Cu too large."], "members": [{"member": "Ni_Si(-1) in SiGe, ordered as zinc blende (the real alloy is random)", "note": "another state is lower; the PAW file's error in its metal's a is large", "HSE06": 0.89, "DD-PBE0": 0.481, "r²SCAN": 0.58, "PBEsol": 0.355}, {"member": "Ni_Si(-1) in silicon", "note": "another state is close; the PAW file's error in its metal's a is large", "HSE06": 0.582, "DD-PBE0": 0.38, "r²SCAN": 0.42, "PBEsol": 0.284}], "agreement": {"margin": 0.02, "all methods": {"on_each_member's_sign": {"agree": 2, "disagree": 0}, "on_each_pair's_order": {"agree": 1, "disagree": 0}}, "DD-PBE0 against HSE06": {"on_each_member's_sign": {"agree": 2, "disagree": 0}, "on_each_pair's_order": {"agree": 1, "disagree": 0}, "mean_difference": -0.305, "mean_absolute_difference_as_percent_of_the_mean_size": 41.5, "mean_absolute_difference_in_changes_between_members_as_percent_of_their_mean_size": 67.2}, "r²SCAN against HSE06": {"on_each_member's_sign": {"agree": 2, "disagree": 0}, "on_each_pair's_order": {"agree": 1, "disagree": 0}, "mean_difference": -0.236, "mean_absolute_difference_as_percent_of_the_mean_size": 32.1, "mean_absolute_difference_in_changes_between_members_as_percent_of_their_mean_size": 48.1}, "PBEsol against HSE06": {"on_each_member's_sign": {"agree": 2, "disagree": 0}, "on_each_pair's_order": {"agree": 1, "disagree": 0}, "mean_difference": -0.416, "mean_absolute_difference_as_percent_of_the_mean_size": 56.6, "mean_absolute_difference_in_changes_between_members_as_percent_of_their_mean_size": 76.9}}}]}